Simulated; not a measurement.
{"material": "Cmc2₁ Ge₂ON₂(010) on R3m InSe(0001)", "family": "junctions of semiconductors and insulators", "design": {"substrate": "InSe R3m", "film": "Ge2ON2", "fit": 1}, "method": "One abrupt interface between two stoichiometric slabs in vacuum, at 0 K, with the film strained to the substrate. Indices are on the axes of each space group's standard setting. Each crystal was relaxed beforehand in r²SCAN+rVV10 in VASP. The learned potential PET-MAD ranked its faces and endings, and with D3 chose the arrangement, and but for magnetic metals and some other magnets set the film's thinning and inner displacements and each slab's far face, which DFT holds as they are. r²SCAN+rVV10 in our DFT code (PAW, 480 eV, dipole correction) relaxed up to 6 Å on each side of the interface, and the same atoms of each slab alone, for up to three pairs of endings. The values are those of the pair with the highest work of separation less the cost of its two cuts, which is the potential's less what the bare slabs gain in DFT. Band edges are those of the unstrained bulk crystals in HSE06, plus any spin–orbit shift from r²SCAN in VASP, lined up by the atoms' potentials in each slab's middle, and followed to the interface along any field there.", "check_against_measurements": {"summary": "The valence offsets were compared with published measurements on 103 pairs, whatever face was measured, and the conduction offsets on 40, many of them derived from measured gaps. They were 0.91 and 0.93 eV off (root mean square). Half of the valence offsets were within 0.38 eV, but 19 missed by over 1 eV, and the worst by 3.9 eV. Sorted afterwards, those with a face that is said to be made neutral by a partly filled plane, or with a warning of a field, did no better than predicting no change, and those with a gap of over 6 eV were about 1.2 eV off. The work and the dipole are unchecked. About a fifth of the library was added after this comparison: most of its magnets, ordered alloys and semimetals, every crystal of over 24 atoms, and those with Pr, Nd or a noble gas.", "properties": {"valence offset": {"bar": "missed, with a mean error in a change of 0.92 eV, against a bar of 0.35 and 1.76 for predicting no change", "least_change_taken_as_resolved": "0.95 eV"}, "conduction offset": {"bar": "missed, with a mean error in a change of 0.70 eV, against a bar of 0.35 and 1.42 for predicting no change", "least_change_taken_as_resolved": "0.95 eV"}}}, "known_limit": "Our DFT code often warns that a k-mesh, which is shifted off Γ, lacks the crystal's symmetry. For 107 bulk crystals with that warning, the HSE06 gaps were within 0.1 eV of VASP's. Its effect on the slabs is untested.", "warnings": ["Nothing tests how far the two crystals would react in time, or whether this interface could be grown. Other faces, endings or oxygen contents can give very different values."], "substrate": {"formula": "InSe", "space_group": "R3m", "lattice_lengths_A": [4.022, 4.022, 25.297], "face": "(0001)", "cells_in_the_ending": 1, "outer_planes_before_relaxing": "Se, In at 1.3 Å", "on_the_relaxed_bare_face": "each element's outermost atom lies at a depth of 0.0 Å for Se and 1.3 Å for In", "hse06_gap_eV": 1.12, "r2scan_rvv10_gap_without_spin_orbit_coupling_eV": 0.8, "spin_orbit_coupling_included": true, "bare_ionisation_energy_eV": 5.68, "bare_electron_affinity_eV": 4.55}, "film": {"formula": "Ge2ON2", "space_group": "Cmc2_1", "lattice_lengths_A": [9.301, 5.747, 5.109], "face": "(010)", "cells_in_the_ending": 1, "outer_planes_before_relaxing": "Ge₂N₂, O₂ at 0.7 Å, Ge₂N₂ at 1.3 Å, Ge₂N₂ at 2.9 Å", "on_the_relaxed_bare_face": "each element's outermost atom lies at a depth of 0.0 Å for O, 0.1 Å for N and 0.5 Å for Ge", "note": "The lattice lengths are the unstrained crystal's, and the bare levels the strained film's.", "hse06_gap_eV": 4.46, "r2scan_rvv10_gap_without_spin_orbit_coupling_eV": 3.38, "spin_orbit_coupling_included": true, "bare_ionisation_energy_eV": 8.06, "bare_electron_affinity_eV": 3.6}, "fit": "2 cells of Ge₂ON₂(010) on 7 of InSe(0001), with [101] along [41-50], in 98.1 Å² and 224 atoms; the film is strained by +4.1% and −0.9% in the plane and −0.5% along its normal", "values": {"valence_offset_eV": -1.6, "conduction_offset_eV": 1.73, "work_of_separation_J_per_m2": 0.32, "shortest_distance_across_A": 2.85, "interface_dipole_eV": 0.78, "alignment": "straddling (type I), with the lower conduction edge in InSe and the higher valence edge in InSe"}, "standard_errors": {}, "definitions": {"valence_offset_eV": "The film's valence edge less the substrate's.", "conduction_offset_eV": "The film's conduction edge less the substrate's.", "work_of_separation_J_per_m2": "The energy to part the interface into two relaxed slabs, with the film still strained.", "shortest_distance_across_A": "The shortest distance between an atom of the substrate and one of the film.", "interface_dipole_eV": "How far joining raises the film's levels against the substrate's, from where a common vacuum level puts them."}, "search": ["the learned potential PET-MAD, with D3's dispersion, relaxed 32 placings of 2 pairs of endings, and has a work of separation of 0.27 J/m² for this one", "InSe ends, before relaxing and in one cell of its face, in Se, In at 1.3 Å", "Ge₂ON₂ ends, before relaxing and in one cell of its face, in Ge₂N₂, O₂ at 0.7 Å, Ge₂N₂ at 1.3 Å, Ge₂N₂ at 2.9 Å"], "other_endings": ["in the same DFT with Ge₂ON₂ ending in O, Ge₂N₂ at 0.6 Å, Ge₂N₂ at 2.2 Å, O₂ at 2.9 Å (the cut goes through a plane of O₂, and leaves it partly filled, with O), which ranks 0.10 J/m² behind: valence offset −1.14 eV, conduction offset +2.19 eV, dipole +1.01 eV and work of separation 0.31 J/m², with a bare ionisation energy of 7.83 eV for Ge₂ON₂ and Ge–Se nearest across (its joined cell's furthest atom, of Ge, moved 0.49 Å)"], "bonding": "shortest distance across 2.85 Å (Ge–Se, the film's atom first); contacts within 1.17 times their covalent radii and 0.7 Å of both atoms' shortest: none", "structure": {"cell_A": [[-2.011, 10.449, 0.0], [-8.044, -6.966, 0.0], [0.0, 0.0, 57.6]], "symbols": "Se In In Se Se In In Se Se In In Se Se In In Se Se In In Se Se In In Se Se In In Se Se In In Se Se In In Se Se In In Se Se In In Se Se In In Se Se In In Se Se In In Se Se In In Se Se In In Se Se In In Se Se In In Se Se In In Se Se In In Se Se In In Se N N Ge Ge O O Ge Ge N N N N Ge Ge O O Ge Ge N N N N Ge Ge O O Ge Ge N N N N Ge Ge O O Ge Ge N N N N Ge Ge O O Ge Ge N N N N Ge Ge O O Ge Ge N N N N Ge Ge O O Ge Ge N N N N Ge Ge O O Ge Ge N N N N Ge Ge O O Ge Ge N N N N Ge Ge O O Ge Ge N N N N Ge Ge O O Ge Ge N N N N Ge Ge O O Ge Ge N N N N Ge Ge O O Ge Ge N N N N Ge Ge O O Ge Ge N N", "substrate_atoms": 84, "positions_from_the_learned_potential_A": [[-4.02, 0.01, 7.07], [-6.03, -1.15, 8.35], [-6.03, -1.16, 11.14], [-4.02, 6.97, 12.41], [-6.03, -1.16, 15.52], [-4.02, -2.32, 16.79], [-4.02, -2.32, 19.58], [-6.03, -1.16, 20.85], [-4.02, -2.32, 23.95], [-6.04, -3.48, 25.24], [-8.02, -0.03, 28.03], [-4.01, -2.31, 29.29], [-6.03, 3.49, 7.07], [-8.04, 2.33, 8.35], [-8.04, 2.32, 11.14], [-4.02, 0.0, 12.41], [-8.04, 2.32, 15.52], [-6.03, 1.16, 16.79], [-6.03, 1.16, 19.58], [-8.04, 2.32, 20.85], [-6.03, 1.16, 23.95], [-8.05, -0.0, 25.22], [-8.03, -6.95, 28.05], [-6.01, 1.16, 29.22], [-2.01, 3.49, 7.07], [-4.02, 2.33, 8.35], [-4.02, 2.32, 11.14], [-0.0, 0.0, 12.41], [-4.02, 2.32, 15.52], [-2.01, 1.16, 16.79], [-2.01, 1.16, 19.58], [-4.02, 2.32, 20.85], [-2.01, 1.16, 23.95], [-4.02, 0.0, 25.21], [-6.02, 3.45, 27.96], [-2.02, 1.11, 29.29], [-4.02, 6.97, 7.07], [-6.03, 5.81, 8.35], [-6.03, 5.81, 11.14], [-2.01, 3.48, 12.41], [-6.03, 5.81, 15.52], [-4.02, 4.64, 16.79], [-4.02, 4.64, 19.58], [-6.03, 5.81, 20.85], [-4.02, 4.64, 23.95], [-6.04, 3.49, 25.2], [-6.0, -3.51, 28.07], [-4.02, 4.61, 29.2], [-6.03, -3.48, 7.07], [-8.04, -4.64, 8.35], [-8.04, -4.64, 11.14], [-6.03, 3.48, 12.41], [-8.04, -4.64, 15.52], [-8.04, 4.64, 16.79], [-8.04, 4.64, 19.58], [-8.04, -4.64, 20.85], [-8.04, 4.64, 23.95], [-10.05, 3.49, 25.23], [-2.03, 3.42, 28.02], [-7.98, 4.62, 29.33], [-8.04, 0.01, 7.07], [-2.01, 5.81, 8.35], [-2.01, 5.81, 11.14], [-6.03, -3.48, 12.41], [-2.01, 5.81, 15.52], [-8.04, -2.32, 16.79], [-8.04, -2.32, 19.58], [-2.01, 5.81, 20.85], [-8.04, -2.32, 23.95], [-2.0, 3.48, 25.22], [-4.12, 6.91, 27.96], [-8.07, -2.35, 29.35], [-8.04, -6.96, 7.07], [-2.01, -1.15, 8.35], [-2.01, -1.16, 11.14], [-8.04, 0.0, 12.41], [-2.01, -1.16, 15.52], [-2.01, 8.13, 16.79], [-2.01, 8.13, 19.58], [-2.01, -1.16, 20.85], [-2.01, 8.13, 23.95], [-4.03, 6.97, 25.2], [-4.02, -0.03, 27.98], [-2.09, 8.08, 29.18], [-7.62, 4.93, 50.35], [-7.96, -2.81, 50.36], [-5.04, 7.53, 50.03], [-5.02, -0.62, 50.04], [-4.58, -2.26, 50.53], [-1.29, 6.69, 49.66], [-6.31, 4.58, 49.18], [-8.12, -1.46, 49.18], [-5.2, 6.08, 48.96], [-6.47, -0.59, 48.96], [-8.61, -2.13, 47.49], [-7.03, 4.19, 47.49], [-6.12, 0.34, 47.38], [-4.24, 6.3, 47.38], [-7.53, 1.29, 46.97], [-6.45, -3.88, 46.8], [-7.27, -2.41, 46.26], [-7.12, 5.56, 46.26], [-6.08, -1.0, 46.11], [-5.56, 6.53, 46.11], [-7.58, 4.81, 44.65], [-8.08, -2.75, 44.65], [-5.12, 7.31, 44.51], [-5.25, -0.68, 44.51], [-4.44, -2.14, 43.95], [-1.42, 6.57, 43.96], [-6.25, 4.55, 43.4], [-8.13, -1.4, 43.4], [-5.06, 5.96, 43.26], [-6.57, -0.42, 43.25], [-8.58, -2.16, 41.8], [-7.07, 4.22, 41.8], [-6.12, 0.35, 41.65], [-4.24, 6.29, 41.65], [-7.45, 1.35, 41.09], [-6.45, -3.88, 41.1], [-7.26, -2.42, 40.54], [-7.13, 5.57, 40.55], [-6.07, -1.01, 40.4], [-5.57, 6.54, 40.39], [-7.58, 4.81, 38.94], [-8.08, -2.75, 38.94], [-5.12, 7.31, 38.79], [-5.25, -0.68, 38.79], [-4.44, -2.14, 38.24], [-1.42, 6.57, 38.24], [-6.25, 4.55, 37.69], [-8.13, -1.4, 37.69], [-5.06, 5.96, 37.54], [-6.57, -0.42, 37.54], [-8.59, -2.16, 36.07], [-7.08, 4.23, 36.08], [-6.12, 0.34, 35.93], [-4.24, 6.29, 35.93], [-3.45, 4.81, 35.38], [-6.5, -3.9, 35.32], [-7.26, -2.4, 34.82], [-7.13, 5.59, 34.84], [-6.04, -1.02, 34.7], [-5.58, 6.58, 34.7], [-7.53, 4.72, 33.24], [-8.15, -2.71, 33.21], [-5.09, 7.28, 33.03], [-5.32, -0.63, 33.03], [-4.3, -1.98, 32.58], [-1.56, 6.38, 31.84], [-6.09, 4.68, 32.15], [-8.02, -1.32, 32.05], [-5.0, 5.96, 31.82], [-6.61, -0.35, 31.82], [-3.6, 8.41, 50.35], [-3.94, 0.67, 50.36], [-9.06, 4.05, 50.03], [-0.99, 2.86, 50.04], [-0.56, 1.23, 50.53], [-5.31, 3.21, 49.66], [-2.29, 8.06, 49.18], [-4.1, 2.02, 49.18], [-9.23, 2.6, 48.96], [-2.45, 2.9, 48.96], [-4.59, 1.35, 47.49], [-3.01, 7.68, 47.49], [-2.1, 3.82, 47.38], [-8.26, 2.82, 47.38], [-3.51, 4.77, 46.97], [-2.43, -0.4, 46.8], [-3.25, 1.07, 46.26], [-3.1, 9.04, 46.26], [-2.06, 2.48, 46.11], [-9.58, 3.05, 46.11], [-3.56, 8.29, 44.65], [-4.06, 0.73, 44.65], [-9.14, 3.83, 44.51], [-1.22, 2.8, 44.51], [-0.41, 1.35, 43.95], [-5.44, 3.09, 43.96], [-2.23, 8.03, 43.4], [-4.11, 2.09, 43.4], [-9.09, 2.48, 43.26], [-2.55, 3.06, 43.25], [-4.56, 1.32, 41.8], [-3.05, 7.7, 41.8], [-2.1, 3.83, 41.65], [-8.26, 2.8, 41.65], [-3.43, 4.83, 41.09], [-2.42, -0.39, 41.1], [-3.23, 1.06, 40.54], [-3.11, 9.05, 40.55], [-2.05, 2.48, 40.4], [-9.59, 3.06, 40.39], [-3.56, 8.29, 38.94], [-4.06, 0.73, 38.94], [-9.14, 3.83, 38.79], [-1.22, 2.8, 38.79], [-0.41, 1.35, 38.24], [-5.44, 3.09, 38.24], [-2.23, 8.03, 37.69], [-4.11, 2.09, 37.69], [-9.09, 2.48, 37.54], [-2.55, 3.06, 37.54], [-4.55, 1.3, 36.09], [-3.05, 7.7, 36.07], [-2.1, 3.82, 35.93], [-8.27, 2.82, 35.93], [-7.46, 1.36, 35.39], [-2.5, -0.48, 35.2], [-3.23, 1.06, 34.83], [-3.09, 9.03, 34.8], [-2.0, 2.43, 34.72], [-9.62, 3.11, 34.72], [-3.44, 8.15, 33.19], [-4.21, 0.88, 33.25], [-9.13, 3.76, 33.03], [-1.27, 2.8, 33.03], [-0.35, 1.39, 32.51], [-5.62, 3.01, 31.78], [-1.98, 8.08, 32.08], [-4.05, 2.35, 32.22], [-8.9, 2.41, 31.88], [-2.6, 3.21, 31.88]], "relaxed_positions_A": [[-4.02, 0.01, 7.07], [-6.03, -1.15, 8.35], [-6.03, -1.16, 11.14], [-4.02, 6.97, 12.41], [-6.03, -1.16, 15.52], [-4.02, -2.32, 16.79], [-4.02, -2.32, 19.58], [-6.03, -1.16, 20.85], [-4.02, -2.32, 23.95], [-6.04, -3.48, 25.24], [-8.02, -0.03, 28.04], [-4.01, -2.31, 29.29], [-6.03, 3.49, 7.07], [-8.04, 2.33, 8.35], [-8.04, 2.32, 11.14], [-4.02, 0.0, 12.41], [-8.04, 2.32, 15.52], [-6.03, 1.16, 16.79], [-6.03, 1.16, 19.58], [-8.04, 2.32, 20.85], [-6.03, 1.16, 23.95], [-8.05, -0.01, 25.23], [-8.03, -6.94, 28.04], [-6.01, 1.16, 29.24], [-2.01, 3.49, 7.07], [-4.02, 2.33, 8.35], [-4.02, 2.32, 11.14], [0.0, 0.0, 12.41], [-4.02, 2.32, 15.52], [-2.01, 1.16, 16.79], [-2.01, 1.16, 19.58], [-4.02, 2.32, 20.85], [-2.01, 1.16, 23.95], [-4.02, -0.0, 25.21], [-6.01, 3.46, 27.96], [-2.02, 1.11, 29.29], [-4.02, 6.97, 7.07], [-6.03, 5.81, 8.35], [-6.03, 5.81, 11.14], [-2.01, 3.48, 12.41], [-6.03, 5.81, 15.52], [-4.02, 4.64, 16.79], [-4.02, 4.64, 19.58], [-6.03, 5.81, 20.85], [-4.02, 4.64, 23.95], [-6.04, 3.49, 25.2], [-5.99, -3.51, 28.07], [-4.02, 4.62, 29.21], [-6.03, -3.48, 7.07], [-8.04, -4.64, 8.35], [-8.04, -4.64, 11.14], [-6.03, 3.48, 12.41], [-8.04, -4.64, 15.52], [-8.04, 4.64, 16.79], [-8.04, 4.64, 19.58], [-8.04, -4.64, 20.85], [-8.04, 4.64, 23.95], [-10.05, 3.49, 25.23], [-2.04, 3.42, 28.03], [-7.98, 4.62, 29.34], [-8.04, 0.01, 7.07], [-2.01, 5.81, 8.35], [-2.01, 5.81, 11.14], [-6.03, -3.48, 12.41], [-2.01, 5.81, 15.52], [-8.04, -2.32, 16.79], [-8.04, -2.32, 19.58], [-2.01, 5.81, 20.85], [-8.04, -2.32, 23.95], [-2.0, 3.48, 25.23], [-4.12, 6.91, 27.95], [-8.07, -2.35, 29.36], [-8.04, -6.96, 7.07], [-2.01, -1.15, 8.35], [-2.01, -1.16, 11.14], [-8.04, 0.0, 12.41], [-2.01, -1.16, 15.52], [-2.01, 8.13, 16.79], [-2.01, 8.13, 19.58], [-2.01, -1.16, 20.85], [-2.01, 8.13, 23.95], [-4.03, 6.97, 25.2], [-4.02, -0.03, 27.97], [-2.1, 8.09, 29.18], [-7.62, 4.94, 50.35], [-7.96, -2.8, 50.35], [-5.03, 7.54, 50.03], [-5.01, -0.61, 50.03], [-4.58, -2.25, 50.52], [-1.29, 6.7, 49.65], [-6.31, 4.58, 49.17], [-8.12, -1.45, 49.18], [-5.2, 6.09, 48.96], [-6.47, -0.58, 48.96], [-8.61, -2.12, 47.49], [-7.03, 4.2, 47.49], [-6.12, 0.34, 47.38], [-4.24, 6.31, 47.38], [-7.53, 1.29, 46.96], [-6.45, -3.87, 46.8], [-7.27, -2.4, 46.26], [-7.12, 5.56, 46.26], [-6.08, -0.99, 46.11], [-5.55, 6.54, 46.11], [-7.58, 4.81, 44.65], [-8.08, -2.74, 44.65], [-5.12, 7.32, 44.5], [-5.24, -0.67, 44.5], [-4.43, -2.13, 43.95], [-1.42, 6.58, 43.95], [-6.25, 4.55, 43.4], [-8.13, -1.39, 43.4], [-5.06, 5.97, 43.25], [-6.57, -0.41, 43.25], [-8.58, -2.15, 41.79], [-7.07, 4.22, 41.79], [-6.12, 0.35, 41.64], [-4.24, 6.29, 41.65], [-7.45, 1.36, 41.09], [-6.44, -3.87, 41.1], [-7.25, -2.41, 40.54], [-7.13, 5.58, 40.54], [-6.07, -1.0, 40.4], [-5.56, 6.55, 40.39], [-7.58, 4.81, 38.93], [-8.08, -2.74, 38.94], [-5.12, 7.32, 38.79], [-5.24, -0.67, 38.79], [-4.43, -2.13, 38.23], [-1.42, 6.58, 38.24], [-6.25, 4.55, 37.68], [-8.13, -1.39, 37.69], [-5.06, 5.97, 37.54], [-6.57, -0.41, 37.53], [-8.58, -2.16, 36.07], [-7.08, 4.24, 36.08], [-6.12, 0.34, 35.92], [-4.24, 6.3, 35.92], [-3.46, 4.81, 35.38], [-6.52, -3.91, 35.28], [-7.26, -2.39, 34.8], [-7.12, 5.6, 34.83], [-6.05, -1.01, 34.69], [-5.57, 6.58, 34.69], [-7.53, 4.72, 33.24], [-8.16, -2.7, 33.2], [-5.09, 7.29, 33.02], [-5.32, -0.62, 33.02], [-4.3, -1.98, 32.55], [-1.56, 6.38, 31.78], [-6.1, 4.68, 32.13], [-8.01, -1.32, 32.01], [-5.01, 5.97, 31.79], [-6.6, -0.34, 31.8], [-3.6, 8.42, 50.35], [-3.94, 0.68, 50.35], [-9.06, 4.05, 50.03], [-0.99, 2.87, 50.03], [-0.56, 1.23, 50.52], [-5.31, 3.22, 49.65], [-2.29, 8.07, 49.17], [-4.1, 2.03, 49.18], [-9.22, 2.61, 48.96], [-2.45, 2.9, 48.96], [-4.58, 1.36, 47.49], [-3.01, 7.68, 47.49], [-2.09, 3.83, 47.38], [-8.26, 2.83, 47.38], [-3.51, 4.78, 46.96], [-2.43, -0.39, 46.8], [-3.25, 1.08, 46.26], [-3.1, 9.05, 46.26], [-2.06, 2.49, 46.11], [-9.58, 3.06, 46.11], [-3.55, 8.3, 44.65], [-4.06, 0.74, 44.65], [-9.14, 3.84, 44.5], [-1.22, 2.81, 44.5], [-0.41, 1.36, 43.95], [-5.44, 3.1, 43.95], [-2.23, 8.04, 43.4], [-4.11, 2.1, 43.4], [-9.08, 2.48, 43.25], [-2.55, 3.07, 43.25], [-4.56, 1.33, 41.79], [-3.05, 7.71, 41.79], [-2.1, 3.84, 41.64], [-8.26, 2.81, 41.65], [-3.43, 4.84, 41.09], [-2.42, -0.39, 41.1], [-3.23, 1.07, 40.54], [-3.11, 9.06, 40.54], [-2.05, 2.48, 40.4], [-9.59, 3.07, 40.39], [-3.55, 8.3, 38.93], [-4.06, 0.74, 38.94], [-9.14, 3.84, 38.79], [-1.22, 2.81, 38.79], [-0.41, 1.36, 38.23], [-5.44, 3.1, 38.24], [-2.23, 8.04, 37.68], [-4.11, 2.1, 37.69], [-9.08, 2.48, 37.54], [-2.55, 3.07, 37.53], [-4.54, 1.31, 36.08], [-3.05, 7.71, 36.07], [-2.1, 3.82, 35.92], [-8.27, 2.83, 35.93], [-7.46, 1.36, 35.39], [-2.52, -0.49, 35.17], [-3.23, 1.07, 34.82], [-3.08, 9.03, 34.78], [-2.0, 2.44, 34.7], [-9.61, 3.12, 34.71], [-3.43, 8.14, 33.18], [-4.22, 0.89, 33.24], [-9.13, 3.77, 33.02], [-1.27, 2.81, 33.02], [-0.35, 1.39, 32.49], [-5.62, 3.03, 31.76], [-1.96, 8.07, 32.08], [-4.05, 2.37, 32.22], [-8.9, 2.42, 31.86], [-2.59, 3.21, 31.86]], "largest_force_eV_per_A": 0.02}, "run_times": ["structure search with the learned potential PET-MAD and D3 (224 atoms): 496 s on 16 vCPUs (Intel Xeon).", "r²SCAN+rVV10 potentials and edges of a bulk crystal in our DFT code, 2 runs (4 to 10 atoms): 5 to 8 s each on 16 vCPUs (AMD EPYC, Intel Xeon).", "HSE06 band edges of a bulk crystal in our DFT code, 2 runs (4 to 10 atoms): 13 to 33 s each on 16 vCPUs (AMD EPYC).", "r²SCAN+rVV10 relaxation of a slab in our DFT code, 5 runs (84 to 224 atoms): 74 to 995 s each on 16 vCPUs (AMD EPYC).", "r²SCAN+rVV10 single point of a slab in our DFT code, 5 runs (84 to 224 atoms): 54 to 697 s each on 16 vCPUs (AMD EPYC, Intel Xeon)."]}